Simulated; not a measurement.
{"formula": "La2Ni9In", "space_group": "Cmmm", "property": "Bader charges", "method": {"name": "r²SCAN, with Bader's analysis of the density", "program": "our DFT code", "known_error": "In our tests on over 100 crystals, our DFT code's and VASP's mean charges of an element differed by 0.01 e in the median, and by about 0.3 e at most, in perchlorates, where our DFT code's match a calculation with all the electrons."}, "notes": ["A Bader charge is not an oxidation state: in a salt it's usually smaller, and in an alloy it also counts how the atoms share the space.", "Our own script averages the atoms' charges, and gives any maximum of the density on a bond between two like atoms of a non-metal or metalloid to those atoms.", "Electrons between the atoms, as in an electride, count as an atom's unless the density has a maximum there."], "caution": "The crystal's structure or ground state is in some doubt; see the notes after the results.", "structure": {"cell": {"a": 4.968, "b": 8.901, "c": 8.092}, "sites": [["La", "4k", 0, 0, 0.2277], ["Ni", "2b", 0.5, 0, 0], ["Ni", "4e", 0.25, 0.25, 0], ["Ni", "4f", 0.25, 0.25, 0.5], ["Ni", "8n", 0, 0.3168, 0.2443], ["In", "2c", 0.5, 0, 0.5]], "relaxed_in": "r²SCAN", "starting_structure": "a guess, made by putting other elements into another crystal's structure, and relaxing or resizing it with learned potentials"}, "values": {"mean_charges_e": {"La": 1.43, "Ni": -0.33, "In": 0.14}, "mean_basin_volumes_Å3": {"La": 19.8, "Ni": 13.5, "In": 18.0}}, "ground_state": {"method": "r²SCAN", "program": "our DFT code", "energy_above_hull_meV_per_atom": 26, "magnetic_order": "ferromagnetic"}, "notes_on_the_results": {"notes": ["The remaining notes are on the crystal's structure and ground state.", "DFT often gives a metal weak moments that the real one lacks, so this one's may not be real."]}, "run_times": {"this_property": ["Our DFT code, r²SCAN single point with Bader charges (12 atoms, 480 k-points, spin-polarised): 70 s on 16 vCPUs (AMD EPYC)."]}}